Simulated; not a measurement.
{"formula": "VPt2Al4", "space_group": "R-3m", "property": "orbital make-up of the electronic states", "method": {"name": "r²SCAN, with Löwdin's projections of the states", "program": "our DFT code", "known_error": "In our tests on 61 crystals, our DFT code and VASP agreed within 0.05 eV on a centre and 1 point on a share nine times in ten, but another choice of orbitals often changes a share by 10 to 60% of itself, and typically moves a centre by 0.1 eV, or by 0.3 for an early metal's d and 0.7 for a metal's p."}, "notes": ["Our DFT code projects the states on free atoms' orbitals, made orthogonal by Löwdin's method, and our own script averages over energy, so counts and shares are approximate.", "A shell's centre is the mean energy of the middle 80% of its filled states, over all its element's atoms, and its marks are the means around their 10% and 90% points. Its count includes its share of the bonds, so a formally empty shell has one too.", "Energies are from the Fermi level, and states are counted down to −12 eV, or −17 for V 3d and Al 3p. A shell may have gaps between its marks, so its centre is a mean and needn't be a level. Weight in a distant band can pull a mark far out, and the centre too.", "Densities of states are of both spins, and are converged to about 5%, except beside narrow peaks and in dips. Those at the Fermi level are averaged over about 0.1 eV, so beside a steep edge they take in its tail.", "The rest of the states lies in shells that aren't named, such as most elements' outer s, or in no orbital, as between the atoms. Most metals' empty p shells aren't projected on, so their neighbours' counts and shares take in part of that weight.", "These states are calculated without spin–orbit coupling, which would split Pt 5d.", "The remaining notes are on the crystal's structure and ground state.", "r²SCAN can give a metal moments that are too large, or that the real one lacks, and can choose the wrong order."], "structure": {"cell": {"a": 4.27, "c": 20.547}, "sites": [["V", "3a", 0, 0, 0], ["Pt", "6c", 0, 0, 0.253], ["Al", "6c", 0, 0, 0.1301], ["Al", "6c", 0, 0, 0.3848]], "relaxed_in": "r²SCAN", "starting_structure": "a guess, made by putting other elements into another crystal's structure, and relaxing or resizing it with learned potentials"}, "values": {"filled_shells": {"V 3d": {"electrons_per_atom": 4.0, "centre_eV": -1.53, "lower_mark_eV": -5.1, "upper_mark_eV": -0.3}, "Pt 5d": {"electrons_per_atom": 9.0, "centre_eV": -4.46, "lower_mark_eV": -6.1, "upper_mark_eV": -2.6}, "Al 3p": {"electrons_per_atom": 2.2, "centre_eV": -3.89, "lower_mark_eV": -7.9, "upper_mark_eV": -0.8}}, "states_at_the_fermi_level_per_eV_per_atom": 0.36, "mean_states_per_eV_per_atom_in_ranges_from_the_fermi_level": {"−1.5 to 0 eV": 0.55, "−0.3 to 0 eV": 0.42, "0 to 0.3 eV": 0.3, "0 to 1.5 eV": 0.21}, "shares_at_the_fermi_level_percent": {"V 3d": 44, "Al 3p": 31, "Pt 5d": 12, "the rest": 13}, "states_at_the_fermi_level_per_eV_per_atom_of_its_element": {"V 3d": 1.1, "Pt 5d": 0.15, "Al 3p": 0.2}}, "ground_state": {"method": "r²SCAN", "program": "our DFT code", "energy_above_hull_meV_per_atom": 0, "magnetic_order": "ferromagnetic"}, "notes_on_the_results": {"notes": ["Within 1.5 eV of the Fermi level the density of states, per eV and atom and averaged over about 0.1 eV, is highest (0.82) at −0.80 eV. It stays above half of that from −2.28 to −0.12 eV, which reaches beyond those 1.5 eV. Within 1.5 eV of the Fermi level it is lowest (0.12) at +1.15 eV."]}, "run_times": {"this_property": ["Our DFT code, r²SCAN single point with density of states (7 atoms, 10×10×10 k-mesh, 18×18×18 k-mesh for the density of states, spin-polarised): 46 s on 16 vCPUs (AMD EPYC)."]}}